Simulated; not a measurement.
{"property": "nucleation of a metal on a surface: a small cluster, flat against heaped", "metal": "Ru", "atoms": 6, "substrate": "bare tetragonal W₂N(001), of the β-Mo₂N type", "series": ["Ru clusters on bare tetragonal W₂N(001), of the β-Mo₂N type, by the number of atoms", "Clusters of 6 atoms on bare tetragonal W₂N(001), of the β-Mo₂N type, by the metal", "Clusters of 6 Ru atoms, by the substrate"], "slab": "The slab was cut from the bulk crystal, with 4 atomic layers. The lowest 2 are held at the bulk's places. Its cell has 96 atoms. This ordered crystal is a model of the cubic phase, whose N atoms are disordered. So a structure in which the slab's atoms have moved far can count some of that gain as binding.", "method": "Plane-wave PAW DFT, with a dipole correction, a 3×3 k-mesh and 0.15 eV of Gaussian smearing, from which the energies are extrapolated to none. PBEsol (cutoff 510 eV) chose the structures. r²SCAN+rVV10 (510 eV) and RPBE (510 eV) relaxed those again wherever they give a value, with no wider search. All are on r²SCAN+rVV10's lattice. In the DFT code each final energy had a search for lower electronic states with collinear spins, which doesn't try every magnetic order. There is no spin–orbit, zero-point or thermal term, and no vibrations were calculated. The free atom is in each method's lowest state, which needn't be the real atom's.", "search": "The learned potentials PET-MAD-S v1.6.0 and PET-OMat-S v1.0.0 (with D3) and a third one relaxed 510 random, grown and altered starts, and any that split or came within 4.3 Å of its periodic image was dropped. PBEsol at 450 eV on a 2×2 k-mesh shifted off Γ began to relax 26 of their low structures, and went on with 9, of which 5 had the full settings. A potential also chose some of the relaxations' steps, but every structure here ends on DFT's own forces (at most 0.06 eV/Å, or 0.08 in the other relaxed methods).", "definitions": "A cluster is heaped if an atom sits on top of others, or stands over 1.2 Å above one and clearly further from the slab, so an upright one counts. Any other is called flat, and can be tilted, puckered or even three-dimensional. Either may be a saddle. One under which a bond of the slab has parted counts apart, as reacted. Reactions, alloying and defects weren't searched for. But for their difference, the energies are of the lower of flat and heaped, and a positive binding is a gain.", "known_errors": "This method missed our own marks against measurements. In r²SCAN+rVV10, dimers' binding on metals had a median error of 47% (0.09 eV; always guessing the measured median gives 34%), too strong in 6 of 14, with the right sign in 10 of 11 changes over 0.1 eV. Lone atoms' binding, nearly all on metals, had a median error of 26% (0.53 eV; always guessing the measured median gives 15%), too strong in 21 of 26, with the right sign in 48 of 62 changes over 0.1 eV. Whether the flat cluster of six is the lower gave the observed wetting in 50 of 59 pairs, and wrongly said 'wets' in 9 and 'does not wet' in 0, while guessing that metals alone are wetted gets 50. No nitride, silica or passivated face was among these. A search of twice the effort from another seed, on 25 random pairs of this sort, ended over 0.1 eV lower for 8 of 129 structures and as much higher for 1 (by at most 1.2 eV, or 11% of that one's binding against free atoms). It found 6 forms that the first hadn't, and missed 3. With a denser mesh (and a metal one layer thicker) or a wider sheet, the binding per atom of 12 clusters of four against free atoms moved by at most 0.09 eV (2%). Heaped less flat moved by at most 0.11 eV (10% of its mean size), but for one case whose new search missed the lowest heap, by 2.0 eV.", "doubts": ["Some of these results are doubtful; see the notes after them."], "note": "Its flat form's atoms differ in height by 1.1 Å, so that form isn't a level layer.", "energies_eV": {"heaped less flat, for the whole cluster (positive if flat is lower)": {"PBEsol": 0.13, "r²SCAN+rVV10": 0.12, "RPBE": -0.02}, "binding per atom, against lone adatoms": {"PBEsol": 0.22, "r²SCAN+rVV10": 0.19, "RPBE": 0.05}, "binding of the last atom, against a lone adatom": {"PBEsol": -0.24, "r²SCAN+rVV10": -0.4, "RPBE": -0.21}, "energy per atom over the bulk metal": {"PBEsol": 0.94, "r²SCAN+rVV10": 0.86, "RPBE": 0.82}, "binding per atom, against free atoms": {"PBEsol": 6.83, "r²SCAN+rVV10": 5.81, "RPBE": 5.16}, "binding against two clusters, of 4 and 2 atoms": {"PBEsol": 0.76, "r²SCAN+rVV10": 0.61, "RPBE": 0.76}, "binding against two clusters, of 3 and 3 atoms": {"PBEsol": 0.68, "r²SCAN+rVV10": 0.63, "RPBE": 0.99}}, "agreement_on_the_sign": {"heaped less flat, for the whole cluster (positive if flat is lower)": "too close to tell, as a value is within 0.05 eV of zero", "binding per atom, against lone adatoms": "all 3 methods agree"}, "reacted_over_the_lowest_intact_in_PBEsol_eV": -2.18, "structures_in_PBEsol": {"surface_cell_ang": [[12.1, 0.0], [0.0, 12.1]], "flat": {"shape": "three-dimensional", "raised_atoms": 0, "distances_between_neighbours_ang": [2.43, 2.46, 2.46, 2.68, 2.68, 2.99, 3.0], "each_atom's_nearest_in_the_slab_ang": ["W 2.50, W 2.56, W 2.62, W 2.64", "N 1.93", "W 2.43, W 2.45, W 2.68", "W 2.43, W 2.45, W 2.68", "W 2.50, W 2.56, W 2.62, W 2.64", "W 2.57"], "heights_over_the_clean_slab's_highest_atom_but_H_ang": [1.15, 1.46, 1.36, 1.35, 1.15, 2.29], "largest_move_of_a_slab_atom_but_H_ang": 0.44, "bader_charge_e": -2.09, "atoms'_Hirshfeld_moments_muB": [0.0, 0.0, 0.0, 0.0, 0.0, 0.0], "moment_of_the_cell_muB": 0.0, "work_function_eV": 4.24, "binding_within_the_cluster_lifted_off_and_frozen_eV": 15.81, "binding_of_that_frozen_cluster_to_the_slab_eV": 25.19, "distance_to_its_periodic_image_ang": 6.5, "atoms_from_its_middle_ang": ["Ru 0.42 2.53 -0.31", "Ru 0.11 -0.11 0.00", "Ru 3.09 -0.42 -0.10", "Ru 0.42 -3.08 -0.11", "Ru -2.53 -0.42 -0.31", "Ru -1.50 1.50 0.83"], "nearest_slab_atoms_ang": ["N 0.46 -0.44 -1.87", "W -1.23 -2.11 -1.61", "W 2.10 1.21 -1.61", "W 1.89 -1.88 -1.65", "W -1.35 1.35 -1.74", "W 1.85 4.20 -1.73", "W -4.20 -1.84 -1.74", "W -4.20 1.08 -1.71", "W -1.07 4.20 -1.71", "W 1.77 -4.78 -1.69", "W 4.78 -1.77 -1.69", "W 4.87 1.10 -1.75", "W -1.10 -4.87 -1.75", "N -2.79 2.79 -1.62", "W -2.77 -0.39 -3.49", "W 0.39 2.77 -3.49", "N 3.49 2.76 -1.48", "N -2.76 -3.49 -1.48", "N 3.47 -3.47 -1.50"]}, "heaped": {"shape": "three-dimensional", "raised_atoms": 1, "distances_between_neighbours_ang": [2.42, 2.42, 2.56, 2.56, 2.58, 2.6, 2.63, 2.73, 2.81], "each_atom's_nearest_in_the_slab_ang": ["W 3.46", "W 2.57, W 2.57, W 2.58, W 2.70", "W 2.45, W 2.60, W 2.67", "N 2.00", "N 1.97", "W 2.45, W 2.56, W 2.64, W 2.80"], "heights_over_the_clean_slab's_highest_atom_but_H_ang": [3.06, 1.15, 1.45, 1.53, 1.49, 1.33], "largest_move_of_a_slab_atom_but_H_ang": 0.46, "bader_charge_e": -1.46, "atoms'_Hirshfeld_moments_muB": [0.0, 0.0, 0.0, 0.0, 0.0, 0.0], "moment_of_the_cell_muB": 0.0, "work_function_eV": 4.16, "binding_within_the_cluster_lifted_off_and_frozen_eV": 19.58, "binding_of_that_frozen_cluster_to_the_slab_eV": 21.29, "distance_to_its_periodic_image_ang": 6.6, "atoms_from_its_middle_ang": ["Ru 0.61 -0.30 1.39", "Ru -0.55 -1.55 -0.52", "Ru 2.06 1.07 -0.22", "Ru 2.00 -1.56 -0.14", "Ru -0.66 1.03 -0.18", "Ru -3.45 1.31 -0.33"], "nearest_slab_atoms_ang": ["N -0.59 1.43 -2.11", "N 2.43 -1.74 -2.08", "W -2.45 -0.37 -1.80", "W 0.95 -0.12 -2.05", "W -2.16 2.79 -1.97", "W 0.73 -3.32 -1.88", "W 1.03 2.81 -1.85", "W -5.04 2.74 -1.89", "W 3.85 -0.09 -1.84", "W -2.13 -3.25 -1.91", "W -5.22 -0.14 -1.94", "W 3.84 2.76 -1.93", "W 3.86 -3.22 -2.01", "W -0.76 -1.86 -3.69", "N -3.71 4.38 -1.69", "W -3.68 1.28 -3.72"]}, "reacted": {"shape": "planar", "distances_between_neighbours_ang": [2.68, 2.76, 2.81, 2.97, 3.02, 3.03], "each_atom's_nearest_in_the_slab_ang": ["N 1.94", "W 2.49, W 2.58, W 2.60, W 2.60, W 2.72", "W 2.41, W 2.58, W 2.64, W 2.71", "N 1.98", "W 2.44, W 2.54, W 2.68, W 2.77", "N 1.97"], "heights_over_the_clean_slab's_highest_atom_but_H_ang": [1.48, 0.78, 1.37, 0.99, 1.46, 0.91], "slab_bonds_parted": {"N–W": 6}, "largest_move_of_a_slab_atom_but_H_ang": 2.03, "bader_charge_e": -2.22, "atoms'_Hirshfeld_moments_muB": [0.0, 0.0, 0.0, 0.0, 0.0, 0.0], "moment_of_the_cell_muB": 0.0, "work_function_eV": 4.28, "distance_to_its_periodic_image_ang": 6.4, "atoms_from_its_middle_ang": ["Ru 0.99 0.64 0.31", "Ru -1.94 0.50 -0.38", "Ru 0.95 -2.39 0.20", "Ru -1.78 -2.46 -0.17", "Ru 3.80 0.54 0.30", "Ru -2.02 3.18 -0.26"], "nearest_slab_atoms_ang": ["N 1.24 0.55 -1.61", "N -2.06 5.14 -0.12", "N -3.77 -2.52 -0.07", "W -0.28 2.13 -1.50", "W -0.23 -1.00 -1.38", "W -0.43 -4.00 -1.48", "W 2.59 -0.97 -1.20", "W -3.84 1.97 -1.39", "W 2.65 2.11 -1.33", "W -3.83 -1.04 -1.30", "W 2.42 -3.89 -1.39", "W 5.32 -0.90 -1.38", "W -2.13 0.63 -3.09", "W -3.75 -3.98 -1.38", "W -0.55 5.24 -1.37", "W 5.38 2.00 -1.44", "W -3.51 5.20 -1.43", "W -2.09 -2.38 -3.18", "W -2.03 3.61 -3.25", "N 6.83 0.51 -1.14"]}}, "lone_adatom": {"binding_against_the_free_atom_eV": {"PBEsol": 6.62, "r²SCAN+rVV10": 5.63, "RPBE": 5.11}, "in_PBEsol": {"each_atom's_nearest_in_the_slab_ang": ["W 2.55, W 2.55, W 2.64, W 2.65"], "heights_over_the_clean_slab's_highest_atom_but_H_ang": [1.35], "largest_move_of_a_slab_atom_but_H_ang": 0.13, "bader_charge_e": -0.54, "atoms'_Hirshfeld_moments_muB": [0.0], "moment_of_the_cell_muB": 0.0, "work_function_eV": 3.89}}, "free_atom's_unpaired_electrons": {"PBEsol": 4.0, "r²SCAN+rVV10": 4.0, "RPBE": 4.0}, "bulk_metal_cohesive_energy_eV": {"PBEsol": 7.77, "r²SCAN+rVV10": 6.67, "RPBE": 5.98}, "clean_slab_in_PBEsol": {"work_function_eV": 4.0}, "other_runs": "Those of the lone adatom, the clean slab and the other references are in this pair's record of two atoms, and each smaller cluster's in its own.", "notes_on_the_results": {"doubts": ["With 5 and 6 Ru a learned potential gave a lower structure that came too near its periodic image, such as an endless chain, so a larger cell may hold a lower and longer shape.", "With 1, 2, 3, 4, 5 and 6 Ru a reacted structure lies lower in PBEsol, so the intact ones that the energies use are only metastable.", "The clean slab is magnetic in r²SCAN+rVV10, which may be an artefact, and the energies there include whatever of that magnetism the metal quenches."]}, "run_times": ["relaxations with a learned potential, and not DFT, 5 runs (102 atoms): 1 to 34 s each on one shared H100.", "search for a cluster's structures on the learned potential PET-MAD-S v1.6.0 (102 atoms): 1,020 s on 8 vCPUs (AMD EPYC).", "search for a cluster's structures on the learned potential PET-OMat-S v1.0.0 (102 atoms): 994 s on 8 vCPUs (AMD EPYC).", "PBEsol points of a first look at a cluster, in the DFT code, 8 runs (102 atoms): 188 to 268 s each on 16 vCPUs (AMD EPYC, Intel Xeon).", "PBEsol points of a first look at a cluster (first steps chosen on PET-MAD-S v1.6.0, corrected to them), in the DFT code, 11 runs (102 atoms): 208 to 324 s each on 16 vCPUs (AMD EPYC, Intel Xeon).", "PBEsol points of a first look at a cluster (first steps chosen on PET-OMat-S v1.0.0, corrected to them), in the DFT code, 7 runs (102 atoms): 179 to 411 s each on 16 vCPUs (AMD EPYC, Intel Xeon).", "PBEsol points that relax a cluster (first steps chosen on PET-OMat-S v1.0.0, corrected to them), in the DFT code, 4 runs (102 atoms): 205 to 539 s each on 8 vCPUs (AMD EPYC).", "PBEsol points that relax a cluster, in the DFT code, 2 runs (102 atoms): 102 to 107 s each on 8 vCPUs (AMD EPYC).", "PBEsol points that relax a cluster (first steps chosen on PET-MAD-S v1.6.0, corrected to them), in the DFT code, 3 runs (102 atoms): 221 to 360 s each on 8 vCPUs (AMD EPYC).", "PBEsol points that relax a cluster, with the search for lower states (first steps chosen on PET-OMat-S v1.0.0, corrected to them), in the DFT code, 4 runs (102 atoms): 460 to 1,092 s each on 32 vCPUs (AMD EPYC, Intel Xeon).", "PBEsol points that relax a cluster, with the search for lower states (first steps chosen on PET-MAD-S v1.6.0, corrected to them), in the DFT code (102 atoms): 732 s on 32 vCPUs (AMD EPYC).", "r²SCAN+rVV10 points that relax a cluster, with the search for lower states (first steps chosen on PET-OMat-S v1.0.0, corrected to them), in the DFT code, 2 runs (102 atoms): 2,929 to 3,874 s each on 32 vCPUs (AMD EPYC, Intel Xeon).", "RPBE points that relax a cluster, with the search for lower states (first steps chosen on PET-OMat-S v1.0.0, corrected to them), in the DFT code, 2 runs (102 atoms): 658 to 1,548 s each on 32 vCPUs (AMD EPYC, Intel Xeon).", "PBEsol single points of a cluster lifted off its slab, with the search for lower states, in the DFT code, 2 runs (6 atoms): 239 to 267 s each on 8 vCPUs (AMD EPYC)."]}